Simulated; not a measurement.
{"material": "R-3c AlF₃(01-12) on R3m Sb₂TeSe₂(0001)", "family": "junctions of semiconductors and insulators", "design": {"substrate": "Sb2TeSe2", "film": "AlF3", "fit": 1}, "method": "One abrupt interface between two stoichiometric slabs in vacuum, at 0 K, with the film strained to the substrate. Indices are on the axes of each space group's standard setting. Each crystal was relaxed beforehand in r²SCAN+rVV10 in VASP. The learned potential PET-MAD ranked its faces and endings, and with D3 chose the arrangement, and but for magnetic metals and some other magnets set the film's thinning and inner displacements and each slab's far face, which DFT holds as they are. r²SCAN+rVV10 in our DFT code (PAW, 480 eV, dipole correction) relaxed up to 6 Å on each side of the interface, and the same atoms of each slab alone, for up to three pairs of endings. The values are those of the pair with the highest work of separation less the cost of its two cuts, which is the potential's less what the bare slabs gain in DFT. Band edges are those of the unstrained bulk crystals in HSE06, plus any spin–orbit shift, lined up by the atoms' potentials in each slab's middle, and followed to the interface along any field there. The spin–orbit shifts of Sb₂TeSe₂ are HSE06's own, on that build. They're how far the whole zone's edges move, against the mean potential, when the coupling is turned on. A bare slab's levels follow its field only until a band edge reaches the Fermi level, but the dipole follows it all the way, as the joined cell's levels do.", "check_against_measurements": {"summary": "The valence offsets were compared with published measurements on 103 pairs, whatever face was measured, and the conduction offsets on 40, many of them derived from measured gaps. They were 0.91 and 0.93 eV off (root mean square). Half of the valence offsets were within 0.38 eV, but 19 missed by over 1 eV, and the worst by 3.9 eV. Sorted afterwards, those with a face that is said to be made neutral by a partly filled plane, or with a warning of a field, did no better than predicting no change, and those with a gap of over 6 eV were about 1.2 eV off. The work and the dipole are unchecked. About a fifth of the library was added after this comparison: most of its magnets, ordered alloys and semimetals, every crystal of over 24 atoms, and those with Pr, Nd or a noble gas.", "properties": {"valence offset": {"bar": "missed, with a mean error in a change of 0.92 eV, against a bar of 0.35 and 1.76 for predicting no change", "least_change_taken_as_resolved": "0.95 eV"}, "conduction offset": {"bar": "missed, with a mean error in a change of 0.70 eV, against a bar of 0.35 and 1.42 for predicting no change", "least_change_taken_as_resolved": "0.95 eV"}}}, "known_limit": "Our DFT code often warns that a k-mesh, which is shifted off Γ, lacks the crystal's symmetry. For 107 bulk crystals with that warning, the HSE06 gaps were within 0.1 eV of VASP's. Its effect on the slabs is untested.", "warnings": ["Nothing tests how far the two crystals would react in time, or whether this interface could be grown. Other faces, endings or oxygen contents can give very different values."], "caution": "Some of these results are doubtful; see the notes after them.", "substrate": {"formula": "Sb2TeSe2", "space_group": "R3m", "lattice_lengths_A": [4.113, 4.113, 29.757], "face": "(0001)", "cells_in_the_ending": 1, "outer_planes_before_relaxing": "Te, Sb at 1.8 Å", "on_the_relaxed_bare_face": "each element's outermost atom lies at a depth of 0.0 Å for Te, 1.8 Å for Sb and 3.6 Å for Se", "hse06_gap_eV": 0.33, "r2scan_rvv10_gap_without_spin_orbit_coupling_eV": 0.57, "spin_orbit_coupling_included": true, "bare_ionisation_energy_eV": null, "bare_electron_affinity_eV": null}, "film": {"formula": "AlF3", "space_group": "R-3c", "lattice_lengths_A": [4.795, 4.795, 12.48], "face": "(01-12)", "cells_in_the_ending": 1, "outer_planes_before_relaxing": "F, F₂ at 1.4 Å, Al₂ at 1.7 Å, F₂ at 2.1 Å (the cut goes through a plane of F₂, and leaves it partly filled, with F)", "on_the_relaxed_bare_face": "each element's outermost atom lies at a depth of 0.0 Å for F and 1.6 Å for Al", "note": "The lattice lengths are the unstrained crystal's, and the bare levels the strained film's.", "hse06_gap_eV": 10.75, "r2scan_rvv10_gap_without_spin_orbit_coupling_eV": 9.22, "spin_orbit_coupling_included": false, "bare_ionisation_energy_eV": 13.54, "bare_electron_affinity_eV": 2.79}, "fit": "3 cells of AlF₃(01-12) on 5 of Sb₂TeSe₂(0001), with [20-2-1] along [10-10], in 73.3 Å² and 219 atoms; the film is strained by +3.9% and −1.8% in the plane and +0.2% along its normal", "values": {"valence_offset_eV": -8.4, "conduction_offset_eV": 2.01, "work_of_separation_J_per_m2": 0.2, "shortest_distance_across_A": 3.12, "interface_dipole_eV": 0.18, "alignment": "straddling (type I), with the lower conduction edge in Sb₂TeSe₂ and the higher valence edge in Sb₂TeSe₂"}, "standard_errors": {"valence_offset_eV": 0.12, "conduction_offset_eV": 0.12, "interface_dipole_eV": 0.12}, "definitions": {"valence_offset_eV": "The film's valence edge less the substrate's.", "conduction_offset_eV": "The film's conduction edge less the substrate's.", "work_of_separation_J_per_m2": "The energy to part the interface into two relaxed slabs, with the film still strained.", "shortest_distance_across_A": "The shortest distance between an atom of the substrate and one of the film.", "interface_dipole_eV": "How far joining raises the film's levels against the substrate's, from where a common vacuum level puts them.", "standard_errors": "Rough allowances for tied endings, a field in a slab, charge in r²SCAN's bands or a semimetal's gap on the k-mesh. They aren't statistical, and leave out the method's own error."}, "search": ["the learned potential PET-MAD, with D3's dispersion, relaxed 32 placings, and has a work of separation of 0.34 J/m² for this one", "Sb₂TeSe₂ ends, before relaxing and in one cell of its face, in Te, Sb at 1.8 Å", "AlF₃ ends, before relaxing and in one cell of its face, in F, F₂ at 1.4 Å, Al₂ at 1.7 Å, F₂ at 2.1 Å (the cut goes through a plane of F₂, and leaves it partly filled, with F)"], "other_endings": [], "bonding": "shortest distance across 3.12 Å (F–Te, the film's atom first); contacts within 1.17 times their covalent radii and 0.7 Å of both atoms' shortest: none", "structure": {"cell_A": [[0.0, 7.125, 0.0], [-10.284, -3.562, 0.0], [0.0, 0.0, 64.0]], "symbols": "Se Sb Se Sb Te Se Sb Se Sb Te Se Sb Se Sb Te Se Sb Se Sb Te Se Sb Se Sb Te Se Sb Se Sb Te Se Sb Se Sb Te Se Sb Se Sb Te Se Sb Se Sb Te Se Sb Se Sb Te Se Sb Se Sb Te Se Sb Se Sb Te Se Sb Se Sb Te Se Sb Se Sb Te Se Sb Se Sb Te F F F Al Al F F F F F F Al Al F F F F F F Al Al F F F F F F Al Al F F F F F F Al Al F F F F F F Al Al F F F F F F Al Al F F F F F F Al Al F F F F F F Al Al F F F F F F Al Al F F F F F F Al Al F F F F F F Al Al F F F F F F Al Al F F F F F F Al Al F F F F F F Al Al F F F F F F Al Al F F F F F F Al Al F F F F F F Al Al F F F", "substrate_atoms": 75, "positions_from_the_learned_potential_A": [[-8.22, 2.37, 6.93], [-6.17, 3.56, 8.43], [-6.16, 1.19, 10.26], [-8.23, 2.37, 12.11], [-8.23, 0.0, 13.88], [-6.17, 1.19, 16.86], [-8.23, 2.37, 18.37], [-8.23, 0.0, 20.18], [-6.17, 1.19, 22.03], [-8.23, 2.37, 23.79], [-8.23, 0.0, 26.78], [-6.17, 1.19, 28.29], [-8.23, 2.37, 30.11], [-4.13, -0.0, 31.94], [-6.18, 1.17, 33.71], [-4.11, 2.37, 6.93], [-2.05, 3.56, 8.43], [-2.05, 1.19, 10.26], [-4.11, 2.37, 12.11], [-4.11, 0.0, 13.88], [-2.06, 1.19, 16.86], [-4.11, 2.37, 18.37], [-4.11, 0.0, 20.18], [-2.06, 1.19, 22.03], [-4.11, 2.37, 23.79], [-4.11, 0.0, 26.78], [-2.06, 1.19, 28.29], [-4.11, 2.4, 30.06], [-0.01, 7.11, 31.97], [-2.07, 1.22, 33.68], [-6.17, -1.19, 6.93], [-4.11, -0.0, 8.43], [-4.11, 4.75, 10.26], [-6.17, -1.19, 12.11], [-6.17, 3.56, 13.88], [-4.11, 4.75, 16.86], [-6.17, -1.19, 18.37], [-6.17, 3.56, 20.18], [-4.11, 4.75, 22.03], [-6.17, -1.19, 23.79], [-6.17, 3.56, 26.78], [-4.11, 4.75, 28.29], [-6.16, -1.19, 30.08], [-2.06, 3.55, 31.94], [-4.11, 4.79, 33.67], [-10.28, -1.19, 6.93], [-8.22, -0.0, 8.43], [-8.22, -2.37, 10.26], [-10.28, -1.19, 12.11], [-10.28, 3.56, 13.88], [-8.23, -2.37, 16.86], [-0.0, 2.37, 18.37], [-10.28, -3.56, 20.18], [-8.23, -2.37, 22.03], [-10.28, -1.19, 23.79], [-10.28, -3.56, 26.78], [-8.23, -2.37, 28.29], [-0.01, 2.37, 30.09], [-6.18, 3.54, 31.96], [-8.24, -2.43, 33.71], [-2.05, 5.94, 6.93], [-10.28, 3.56, 8.43], [-10.28, 1.19, 10.26], [-2.06, 5.94, 12.11], [-2.06, 3.56, 13.88], [-10.28, 1.19, 16.86], [-2.06, 5.94, 18.37], [-2.06, 3.56, 20.18], [-10.28, 1.19, 22.03], [-2.06, 5.94, 23.79], [-2.06, 3.56, 26.78], [-0.0, 4.75, 28.29], [-2.07, 5.95, 30.07], [-8.23, -0.01, 31.99], [-10.28, 1.16, 33.71], [-6.59, 2.54, 57.07], [-3.92, 4.12, 55.55], [-1.97, 2.63, 55.73], [-7.04, 2.4, 55.47], [-3.6, 2.44, 55.12], [-3.39, 0.68, 55.14], [-5.31, 2.12, 54.93], [-3.23, 2.78, 53.46], [-3.98, -1.31, 53.6], [-3.99, 0.78, 52.07], [-5.39, 2.88, 52.17], [-3.69, 2.56, 51.75], [-7.12, 2.56, 51.83], [-3.36, 4.35, 51.5], [-1.97, 2.23, 51.42], [-6.82, 2.91, 50.06], [-4.11, 2.34, 50.06], [-4.14, 4.48, 48.61], [-2.1, 3.03, 48.69], [-7.25, 2.7, 48.32], [-3.82, 2.7, 48.33], [-3.5, 0.92, 48.04], [-5.54, 2.38, 47.95], [-3.52, 3.05, 46.59], [-4.24, -1.08, 46.59], [-4.28, 1.05, 45.15], [-5.66, 3.17, 45.23], [-3.95, 2.84, 44.86], [-7.38, 2.84, 44.86], [-3.63, 4.63, 44.57], [-2.24, 2.52, 44.49], [-7.09, 3.19, 43.13], [-4.38, 2.62, 43.13], [-4.39, 4.73, 41.64], [-2.37, 3.28, 41.75], [-7.51, 2.97, 41.44], [-4.09, 2.96, 41.38], [-3.79, 1.18, 41.09], [-5.81, 2.65, 40.99], [-3.77, 3.27, 39.57], [-4.55, -0.84, 39.71], [-4.39, 1.28, 38.09], [-5.89, 3.44, 38.27], [-4.15, 3.12, 37.78], [-4.18, -0.48, 38.08], [-3.86, 4.96, 37.61], [-2.37, 2.88, 37.43], [-4.61, 2.91, 36.17], [-3.16, -1.02, 57.07], [-0.49, 0.56, 55.55], [-8.82, 2.63, 55.73], [-3.61, -1.16, 55.47], [-0.17, 6.0, 55.12], [-10.25, 0.68, 55.14], [-1.88, 5.68, 54.93], [-10.09, 2.78, 53.46], [-0.55, 2.25, 53.6], [-0.57, 4.34, 52.07], [-1.96, -0.68, 52.17], [-0.26, 6.12, 51.75], [-3.69, -1.01, 51.83], [-10.22, -2.78, 51.5], [-8.83, 2.23, 51.42], [-3.39, -0.65, 50.06], [-0.68, 5.9, 50.06], [-0.71, 0.91, 48.61], [-8.95, 3.03, 48.69], [-3.82, -0.86, 48.32], [-0.39, 6.26, 48.33], [-0.07, 4.49, 48.04], [-2.11, 5.94, 47.95], [-0.09, 6.61, 46.59], [-0.82, 2.48, 46.59], [-0.85, 4.62, 45.15], [-2.23, -0.39, 45.23], [-0.52, 6.4, 44.86], [-3.95, -0.72, 44.86], [-0.21, 1.06, 44.57], [-9.1, 2.52, 44.49], [-3.66, -0.37, 43.13], [-0.95, 6.19, 43.13], [-0.96, 1.17, 41.63], [-9.23, 3.29, 41.75], [-4.08, -0.6, 41.45], [-0.66, 6.52, 41.37], [-0.35, 4.74, 41.09], [-2.38, 6.21, 40.99], [-0.36, 6.82, 39.55], [-1.12, 2.74, 39.71], [-0.96, 4.84, 38.0], [-2.46, -0.16, 38.21], [-0.72, 6.68, 37.75], [-0.75, 3.08, 38.07], [-0.41, 1.41, 37.6], [-9.22, 2.88, 37.42], [-1.14, 6.54, 36.12], [-10.02, -1.02, 57.07], [-7.35, 0.56, 55.55], [-5.39, -0.93, 55.73], [-0.18, 2.4, 55.47], [-7.03, -1.12, 55.12], [-6.82, 4.24, 55.14], [-8.74, -1.44, 54.93], [-6.66, -0.79, 53.46], [-7.4, 2.25, 53.6], [-7.42, 4.34, 52.07], [-8.82, -0.68, 52.17], [-7.12, -1.0, 51.75], [-0.26, 2.56, 51.83], [-6.79, 0.78, 51.5], [-5.4, -1.33, 51.42], [-10.24, -0.65, 50.06], [-7.54, -1.22, 50.06], [-7.57, 0.91, 48.61], [-5.53, -0.53, 48.69], [-0.39, 2.7, 48.32], [-7.25, -0.86, 48.33], [-6.93, 4.49, 48.04], [-8.96, -1.19, 47.95], [-6.95, -0.51, 46.59], [-7.67, 2.48, 46.59], [-7.7, -2.51, 45.15], [-9.09, -0.39, 45.23], [-7.38, -0.72, 44.86], [-0.53, 2.84, 44.86], [-7.06, 1.06, 44.57], [-5.67, -1.05, 44.49], [-0.23, 3.19, 43.13], [-7.81, -0.94, 43.13], [-7.82, 1.18, 41.61], [-5.8, -0.27, 41.75], [-0.65, 2.96, 41.44], [-7.51, -0.6, 41.37], [-7.21, -2.38, 41.1], [-9.24, -0.91, 40.99], [-7.21, -0.32, 39.55], [-7.99, 2.79, 39.71], [-7.81, -2.26, 37.92], [-9.31, -0.16, 38.25], [-7.57, -0.4, 37.74], [-7.6, 3.12, 38.07], [-7.24, 1.44, 37.65], [-5.79, -0.66, 37.4], [-8.03, -0.44, 36.11]], "relaxed_positions_A": [[-8.22, 2.37, 6.93], [-6.17, 3.56, 8.43], [-6.16, 1.19, 10.26], [-8.23, 2.37, 12.11], [-8.23, 0.0, 13.88], [-6.17, 1.19, 16.86], [-8.23, 2.37, 18.37], [-8.23, 0.0, 20.18], [-6.17, 1.19, 22.03], [-8.23, 2.37, 23.79], [-8.23, 0.0, 26.78], [-6.17, 1.19, 28.29], [-8.22, 2.36, 30.15], [-4.11, -0.01, 31.93], [-6.17, 1.17, 33.72], [-4.11, 2.37, 6.93], [-2.05, 3.56, 8.43], [-2.05, 1.19, 10.26], [-4.11, 2.37, 12.11], [-4.11, 0.0, 13.88], [-2.06, 1.19, 16.86], [-4.11, 2.37, 18.37], [-4.11, 0.0, 20.18], [-2.06, 1.19, 22.03], [-4.11, 2.37, 23.79], [-4.11, 0.0, 26.78], [-2.06, 1.19, 28.29], [-4.11, 2.39, 30.11], [-0.0, 7.11, 31.97], [-2.08, 1.22, 33.71], [-6.17, -1.19, 6.93], [-4.11, -0.0, 8.43], [-4.11, 4.75, 10.26], [-6.17, -1.19, 12.11], [-6.17, 3.56, 13.88], [-4.11, 4.75, 16.86], [-6.17, -1.19, 18.37], [-6.17, 3.56, 20.18], [-4.11, 4.75, 22.03], [-6.17, -1.19, 23.79], [-6.17, 3.56, 26.78], [-4.11, 4.75, 28.29], [-6.17, -1.2, 30.12], [-2.06, 3.55, 31.94], [-4.1, 4.8, 33.71], [-10.28, -1.19, 6.93], [-8.22, -0.0, 8.43], [-8.22, -2.37, 10.26], [-10.28, -1.19, 12.11], [-10.28, 3.56, 13.88], [-8.23, -2.37, 16.86], [0.0, 2.37, 18.37], [-10.28, -3.56, 20.18], [-8.23, -2.37, 22.03], [-10.28, -1.19, 23.79], [-10.28, -3.56, 26.78], [-8.23, -2.37, 28.29], [-0.01, 2.36, 30.14], [-6.17, 3.54, 31.96], [-8.22, -2.44, 33.73], [-2.05, 5.94, 6.93], [-10.28, 3.56, 8.43], [-10.28, 1.19, 10.26], [-2.06, 5.94, 12.11], [-2.06, 3.56, 13.88], [-10.28, 1.19, 16.86], [-2.06, 5.94, 18.37], [-2.06, 3.56, 20.18], [-10.28, 1.19, 22.03], [-2.06, 5.94, 23.79], [-2.06, 3.56, 26.78], [0.0, 4.75, 28.29], [-2.06, 5.95, 30.11], [-8.23, -0.02, 32.0], [-10.28, 1.14, 33.74], [-6.59, 2.56, 57.06], [-3.92, 4.13, 55.54], [-1.97, 2.65, 55.72], [-7.04, 2.41, 55.45], [-3.6, 2.45, 55.11], [-3.39, 0.69, 55.13], [-5.31, 2.14, 54.91], [-3.23, 2.79, 53.45], [-3.98, -1.29, 53.59], [-4.0, 0.79, 52.06], [-5.39, 2.9, 52.16], [-3.69, 2.57, 51.74], [-7.12, 2.57, 51.82], [-3.36, 4.36, 51.49], [-1.97, 2.25, 51.4], [-6.82, 2.92, 50.04], [-4.11, 2.36, 50.05], [-4.14, 4.49, 48.6], [-2.1, 3.04, 48.68], [-7.25, 2.71, 48.31], [-3.82, 2.71, 48.31], [-3.5, 0.94, 48.02], [-5.54, 2.39, 47.94], [-3.52, 3.06, 46.58], [-4.24, -1.07, 46.58], [-4.28, 1.07, 45.13], [-5.66, 3.18, 45.22], [-3.95, 2.86, 44.85], [-7.38, 2.86, 44.85], [-3.64, 4.64, 44.56], [-2.24, 2.53, 44.47], [-7.09, 3.2, 43.11], [-4.38, 2.64, 43.12], [-4.39, 4.75, 41.64], [-2.37, 3.29, 41.75], [-7.51, 2.98, 41.41], [-4.08, 2.98, 41.34], [-3.78, 1.19, 41.1], [-5.81, 2.67, 41.0], [-3.78, 3.28, 39.57], [-4.53, -0.81, 39.7], [-4.36, 1.29, 38.08], [-5.88, 3.43, 38.28], [-4.15, 3.12, 37.74], [-4.16, -0.47, 38.03], [-3.86, 4.97, 37.62], [-2.37, 2.9, 37.44], [-4.64, 2.92, 36.16], [-3.16, -1.01, 57.06], [-0.5, 0.57, 55.54], [-8.82, 2.65, 55.72], [-3.61, -1.15, 55.45], [-0.17, 6.01, 55.11], [-10.25, 0.69, 55.13], [-1.88, 5.7, 54.91], [-10.09, 2.79, 53.45], [-0.55, 2.27, 53.59], [-0.57, 4.36, 52.06], [-1.96, -0.66, 52.16], [-0.26, 6.14, 51.74], [-3.69, -0.99, 51.82], [-10.22, -2.76, 51.49], [-8.83, 2.25, 51.4], [-3.39, -0.64, 50.04], [-0.68, 5.92, 50.05], [-0.71, 0.93, 48.6], [-8.96, 3.04, 48.68], [-3.82, -0.85, 48.31], [-0.39, 6.28, 48.31], [-0.07, 4.5, 48.02], [-2.11, 5.95, 47.94], [-0.1, 6.63, 46.58], [-0.82, 2.5, 46.58], [-0.85, 4.63, 45.13], [-2.24, -0.38, 45.22], [-0.53, 6.42, 44.85], [-3.95, -0.71, 44.85], [-0.21, 1.08, 44.56], [-9.1, 2.53, 44.47], [-3.66, -0.36, 43.11], [-0.95, 6.2, 43.12], [-0.95, 1.18, 41.63], [-9.23, 3.29, 41.76], [-4.08, -0.58, 41.41], [-0.65, 6.54, 41.33], [-0.35, 4.76, 41.1], [-2.38, 6.23, 41.0], [-0.36, 6.83, 39.57], [-1.1, 2.76, 39.7], [-0.93, 4.85, 38.05], [-2.45, -0.17, 38.26], [-0.72, 6.69, 37.73], [-0.73, 3.09, 38.03], [-0.42, 1.41, 37.62], [-9.22, 2.9, 37.43], [-1.19, 6.53, 36.14], [-10.02, -1.01, 57.06], [-7.35, 0.57, 55.54], [-5.4, -0.91, 55.72], [-0.18, 2.41, 55.45], [-7.03, -1.11, 55.11], [-6.82, 4.25, 55.13], [-8.74, -1.43, 54.91], [-6.66, -0.77, 53.45], [-7.41, 2.27, 53.59], [-7.42, 4.36, 52.06], [-8.82, -0.66, 52.16], [-7.12, -0.99, 51.74], [-0.26, 2.57, 51.82], [-6.79, 0.8, 51.49], [-5.4, -1.31, 51.4], [-10.24, -0.64, 50.04], [-7.54, -1.21, 50.05], [-7.57, 0.93, 48.6], [-5.53, -0.52, 48.68], [-0.39, 2.71, 48.31], [-7.25, -0.85, 48.31], [-6.93, 4.5, 48.02], [-8.97, -1.17, 47.94], [-6.95, -0.5, 46.58], [-7.67, 2.5, 46.58], [-7.7, -2.49, 45.13], [-9.09, -0.38, 45.22], [-7.38, -0.71, 44.85], [-0.53, 2.86, 44.85], [-7.06, 1.08, 44.56], [-5.67, -1.03, 44.47], [-0.23, 3.2, 43.11], [-7.81, -0.92, 43.12], [-7.81, 1.19, 41.61], [-5.8, -0.27, 41.75], [-0.65, 2.98, 41.41], [-7.51, -0.59, 41.33], [-7.2, -2.36, 41.11], [-9.23, -0.9, 41.0], [-7.2, -0.31, 39.56], [-7.97, 2.82, 39.69], [-7.79, -2.25, 37.96], [-9.31, -0.17, 38.28], [-7.58, -0.4, 37.72], [-7.59, 3.12, 38.02], [-7.24, 1.43, 37.67], [-5.79, -0.65, 37.42], [-8.06, -0.45, 36.13]], "largest_force_eV_per_A": 0.092}, "notes_on_the_results": {"warnings": ["The slab of Sb₂TeSe₂ carries a field, by which its levels are put 0.77 eV lower at the interface than in its middle. The values are less sure for that.", "In the slab of Sb₂TeSe₂, the elements' potentials have shifted from the bulk's by amounts that differ by 0.33 eV, and their mean places its edges.", "Spin–orbit coupling may close or invert Sb₂TeSe₂'s gap, so its edges may be out by a few tenths of an eV.", "AlF₃'s bare levels, and so the dipole, are those of its partly filled plane, and may be far from a real surface's. So may the line-up, where the crystals hardly bond.", "The comparison with measurements had no search of the whole zone, and took every spin–orbit shift from r²SCAN, so it doesn't test how the edges of Sb₂TeSe₂ are found here."], "why_null": "Values of bare_ionisation_energy_eV and bare_electron_affinity_eV that aren't known to be sound are left out."}, "run_times": ["structure search with the learned potential PET-MAD and D3 (219 atoms): 699 s on 16 vCPUs (Intel Xeon).", "r²SCAN+rVV10 potentials and edges of a bulk crystal in our DFT code, 2 runs (5 to 8 atoms): 6 to 9 s each on 16 vCPUs (AMD EPYC).", "HSE06 band edges of a bulk crystal in our DFT code, 2 runs (5 to 8 atoms): 10 to 21 s each on 16 vCPUs (Intel Xeon).", "r²SCAN+rVV10 relaxation of a slab in our DFT code, 3 runs (75 to 219 atoms): 139 to 4,156 s each on 16 vCPUs (AMD EPYC, Intel Xeon).", "r²SCAN+rVV10 single point of a slab in our DFT code, 3 runs (75 to 219 atoms): 55 to 259 s each on 16 vCPUs (AMD EPYC).", "HSE06 band edges of Sb₂TeSe₂, at listed points and over the zone, in our DFT code (5 atoms): 22 s on 16 vCPUs (Intel Xeon).", "HSE06 band edges of Sb₂TeSe₂ over the zone, without and with spin–orbit coupling, each started from r²SCAN, in our DFT code (5 atoms): 251 s on 16 vCPUs (Intel Xeon).", "HSE06 band edges of AlF₃, at listed points and over the zone, in our DFT code (8 atoms): 11 s on 16 vCPUs (AMD EPYC)."]}